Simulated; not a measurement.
{"series": "Adsorption of trimethylsilyl compounds, Me3SiX, on bare β-Si₃N₄(0001), beyond DFT", "what_changes": "the group X", "about": "These values are gathered from the members' own records, and the series may have further members that aren't given here. A pair of members is compared in the methods that have both. The methods disagree on it if two put it in opposite orders, each by more than any stated margin, and it's otherwise too close to tell if one is within that margin. Signs are counted likewise. A percentage is null where the mean size is within the margin. Agreement between methods doesn't show that they're right.", "quantities": [{"quantity": "adsorption energy, in eV", "methods_and_checks": ["Plane-wave PAW DFT, with one adsorbate in a periodic slab's cell. A learned potential proposed the poses, r²SCAN+rVV10 relaxed the best, and the other functionals took its lowest structure, which they relaxed again on metals and left as it was elsewhere, so another form may be lower in them. Each value is for the lowest structure found in which the adsorbate stays whole, counted from the clean slab and the free adsorbate, and is negative for binding. A member that reacted in every start, or in effect in its lowest structure, is missing. Reactions weren't searched for and no barrier was calculated, so a member with no remark on a lower product may be only metastable too. Members can also differ in their cell, as each one's coverage shows, and unlike surfaces in their slab's thickness and in how fully they're ended. The methods beyond DFT are single points on r²SCAN+rVV10's structures. The RPA takes the whole slab and PBEsol's orbitals, and rSE adds renormalised single excitations. A CCSD(T)-corrected value is RPA+rSE's on the slab, or failing that r²SCAN+rVV10's, plus CCSD(T)'s difference from it on a capped cluster."], "members": [{"member": "SiMe3Cl", "note": "0.7 per nm²; Cl bonded to the surface's Si at 2.28 Å; counted from a metastable form of the clean slab; the search also met a lower product of a reaction, at -4.72 eV in r²SCAN+rVV10; in r²SCAN+rVV10 its class is unchecked against measurements; in CCSD(T) its class is unchecked against measurements", "CCSD(T)-corrected": -1.07, "RPA+rSE": -1.06, "RPA": -0.94, "r²SCAN+rVV10": -1.15, "rev-vdW-DF2": -1.04, "RPBE-D3": -0.96, "HSE06-D3": -1.32, "ωB97M-V": -1.21}, {"member": "SiMe3(NMe2)", "note": "0.7 per nm²; N bonded to the surface's Si at 1.91 Å; counted from a metastable form of the clean slab; the search also met a lower product of a reaction, at -5.45 eV in r²SCAN+rVV10; in r²SCAN+rVV10 its class is unchecked against measurements; in CCSD(T) its class is unchecked against measurements", "CCSD(T)-corrected": -2.48, "RPA+rSE": -2.42, "RPA": -2.22, "r²SCAN+rVV10": -2.44, "rev-vdW-DF2": -2.22, "RPBE-D3": -2.1, "HSE06-D3": -2.62, "ωB97M-V": -2.62}], "agreement": {"margin": 0.05, "all methods": {"on_each_member's_sign": {"agree": 2, "disagree": 0}, "on_each_pair's_order": {"agree": 1, "disagree": 0}}, "RPA+rSE against CCSD(T)-corrected": {"on_each_member's_sign": {"agree": 2, "disagree": 0}, "on_each_pair's_order": {"agree": 1, "disagree": 0}, "mean_difference": 0.035, "mean_absolute_difference_as_percent_of_the_mean_size": 2.0, "mean_absolute_difference_in_changes_between_members_as_percent_of_their_mean_size": 3.5}, "RPA against CCSD(T)-corrected": {"on_each_member's_sign": {"agree": 2, "disagree": 0}, "on_each_pair's_order": {"agree": 1, "disagree": 0}, "mean_difference": 0.195, "mean_absolute_difference_as_percent_of_the_mean_size": 11.0, "mean_absolute_difference_in_changes_between_members_as_percent_of_their_mean_size": 9.2}, "r²SCAN+rVV10 against CCSD(T)-corrected": {"on_each_member's_sign": {"agree": 2, "disagree": 0}, "on_each_pair's_order": {"agree": 1, "disagree": 0}, "mean_difference": -0.02, "mean_absolute_difference_as_percent_of_the_mean_size": 3.4, "mean_absolute_difference_in_changes_between_members_as_percent_of_their_mean_size": 8.5}, "rev-vdW-DF2 against CCSD(T)-corrected": {"on_each_member's_sign": {"agree": 2, "disagree": 0}, "on_each_pair's_order": {"agree": 1, "disagree": 0}, "mean_difference": 0.145, "mean_absolute_difference_as_percent_of_the_mean_size": 8.2, "mean_absolute_difference_in_changes_between_members_as_percent_of_their_mean_size": 16.3}, "RPBE-D3 against CCSD(T)-corrected": {"on_each_member's_sign": {"agree": 2, "disagree": 0}, "on_each_pair's_order": {"agree": 1, "disagree": 0}, "mean_difference": 0.245, "mean_absolute_difference_as_percent_of_the_mean_size": 13.8, "mean_absolute_difference_in_changes_between_members_as_percent_of_their_mean_size": 19.1}, "HSE06-D3 against CCSD(T)-corrected": {"on_each_member's_sign": {"agree": 2, "disagree": 0}, "on_each_pair's_order": {"agree": 1, "disagree": 0}, "mean_difference": -0.195, "mean_absolute_difference_as_percent_of_the_mean_size": 11.0, "mean_absolute_difference_in_changes_between_members_as_percent_of_their_mean_size": 7.8}, "ωB97M-V against CCSD(T)-corrected": {"on_each_member's_sign": {"agree": 2, "disagree": 0}, "on_each_pair's_order": {"agree": 1, "disagree": 0}, "mean_difference": -0.14, "mean_absolute_difference_as_percent_of_the_mean_size": 7.9, "mean_absolute_difference_in_changes_between_members_as_percent_of_their_mean_size": 0.0}}}]}